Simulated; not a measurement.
{"formula": "CsLiGd2O4", "space_group": "Cmcm", "property": "Bader charges", "method": {"name": "r²SCAN, with Bader's analysis of the density", "program": "our DFT code", "known_error": "In our tests on over 100 crystals, our DFT code's and VASP's mean charges of an element differed by 0.01 e in the median, and by about 0.3 e at most, in perchlorates, where our DFT code's match a calculation with all the electrons."}, "notes": ["Sites are numbered by element in the order of the structure's list, and are given only where an element's atoms differ by 0.05 e or more.", "A Bader charge is not an oxidation state: in a salt it's usually smaller, and in an alloy it also counts how the atoms share the space.", "Our own script averages the atoms' charges, and gives any maximum of the density on a bond between two like atoms of a non-metal or metalloid to those atoms.", "The remaining notes are on the crystal's structure and ground state.", "The gap in r²SCAN is typically 20 to 30% too narrow, by our tests.", "r²SCAN can choose the wrong magnetic order, or give one to a crystal that really has none."], "structure": {"cell": {"a": 3.55, "b": 12.047, "c": 11.811}, "sites": [["Cs", "4c", 0, 0.0987, 0.25], ["Li", "4c", 0, 0.8167, 0.25], ["Gd", "8f", 0, 0.3652, 0.0577], ["O", "4a", 0, 0, 0], ["O", "4c", 0, 0.3895, 0.25], ["O", "8f", 0, 0.2466, 0.5974]], "relaxed_in": "r²SCAN", "starting_structure": "a guess, made by putting other elements into another crystal's structure, and relaxing or resizing it with learned potentials"}, "values": {"mean_charges_e": {"Cs": 0.78, "Li": 0.88, "Gd": 2.07, "O": -1.45}, "charges_of_unlike_sites_e": {"O1": -1.46, "O2": -1.48, "O3": -1.43}, "mean_basin_volumes_Å3": {"Cs": 29.7, "Li": 2.9, "Gd": 15.4, "O": 15.7}}, "ground_state": {"method": "r²SCAN", "program": "our DFT code", "energy_above_hull_meV_per_atom": 0, "magnetic_order": "antiferromagnetic"}, "run_times": {"this_property": ["Our DFT code, r²SCAN single point with Bader charges (16 atoms, 180 k-points, spin-polarised): 39 s on 16 vCPUs (AMD EPYC)."]}}